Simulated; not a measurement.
{"title": "Ordered monolayers of R–Si(OH)₃ (R = phenyl) on hydroxylated rutile SnO₂(110), with 4.7 terminal OH and 4.7 bridging OH per nm²", "method": "Plane-wave PAW DFT in VASP 6.6.1, at 0 K with no vibrations. rev-vdW-DF2 relaxed the structures, and r²SCAN+rVV10, optB88-vdW and BEEF-vdW are single points on those. The three vdW-DFs use VASP's recommended PAW datasets at 500 eV, and r²SCAN+rVV10 harder ones at 600 eV. The single points have real-space projectors, a dipole correction and on a metal a finer mesh of k-points than the relaxations. Smearing is Gaussian, of 0.15 eV on a metal and otherwise 0.03, and energies are extrapolated to none. At each density, rigid molecules with extended chains were packed from random starts, the learned potential PET-MAD-S with D3 relaxed and varied the best of those, and DFT relaxed the lowest few. The free molecule is the lowest of up to four conformers, with its chain extended.", "known_errors": "This kind of calculation missed our marks against measured monolayers, each of which was compared at its measured density, or else at the one with the lowest energy per molecule. For 33 layers the change of work function was off by 0.5 to 0.6 eV (69 to 87%, by the functional), mostly too negative, which is about as poor as guessing one value. Only 8 of those were measured from a clean face, and there rev-vdW-DF2 was off by 0.4 eV (56%). The tilts of 22 were off by 23° (109%), mostly too large. The thicknesses of 13 were off by 18%, and the densities of 18 by 19%, both mostly too small. The energies are unchecked. A second, harder search of 55 random layers found a packing over 0.1 eV lower for 3 of them, by up to 0.3 eV (16%). It moved their changes of work function, which depend strongly on the packing, by about 0.14 eV (12%) on average, and by up to 1.6 eV. Finer k-points moved 16 layers' energies by at most 0.02 eV (0.3% on average). The layer is a perfect crystal with at most three molecules in its cell, on a flat face. So small a cell can space the heads unevenly, which overstates a layer's crowding. A real layer has disordered chains, domains and pinholes, and may rebuild the face, as thiolates do on Cu, Ag and Au by binding adatoms. The search started from the stated form of the head, with acidic protons free to move, so another form may be lower. No barrier to forming the layer, or to its falling apart, was calculated. The energies leave out the entropy that a gas loses on binding, and any solvent, so they don't by themselves say which density forms. Its silanols aren't condensed with each other, as a real silane layer's partly are.", "face": {"name": "hydroxylated rutile SnO₂(110), with 4.7 terminal OH and 4.7 bridging OH per nm²", "made": "The slab was cut from the bulk crystal, with 4 trilayers, of which the lowest 2 are held. Water was split on it, at places that were sought with the learned potential PET-MAD and ranked in r²SCAN+rVV10. Its back has the same ending, which is held too. It keeps the lattice constants of r²SCAN+rVV10, and was relaxed again in each layer's own cell.", "caveat": "Binding on this face changes with the number of layers. On the bare slab, split water is bound about 0.1 eV (6%) more weakly than with five or six."}, "molecule": {"formula": "C₆H₈O₃Si", "smiles": "O[Si](O)(O)c1ccccc1", "R": "phenyl"}, "equation": "O–H* + R–Si(OH)₃ → O–Si(OH)₂R* + H₂O", "notation": "* marks what is on the face, and a negative energy is downhill from the clean face and the gas. A tilt is from the face's normal, and the thickness runs from the clean face's highest atom to each molecule's highest, both other than H, and is averaged over the cell's molecules. The change of work function is that of the vacuum level over the face, against that under the slab. It leaves out band bending.", "layers": [{"molecules_per_nm²": 4.66, "area_per_molecule_Å²": 21.5, "molecules_in_the_cell": 2, "k_points": "3×3", "energy_of_the_equation_per_molecule_eV": {"rev-vdW-DF2": -0.43, "r²SCAN+rVV10": -0.55, "optB88-vdW": -0.68, "BEEF-vdW": 0.18}, "energy_per_area_in_rev-vdW-DF2_eV_per_nm²": -2.0, "change_of_work_function_eV": {"rev-vdW-DF2": -0.63, "r²SCAN+rVV10": -0.19, "optB88-vdW": -0.65, "BEEF-vdW": -0.57}, "tilt_of_each_tail_degrees": [17, 11], "thickness_Å": 5.7, "each_molecule's_bonds_to_the_face_Å": ["Si–O 1.66", "Si–O 1.74"], "packings_relaxed_with_the_potential": 80, "DFT's_other_packings_above_it_eV_per_molecule": [0.06, 0.2], "doubts": ["Some of these results are doubtful; see the notes after them."], "notes_on_the_results": {"doubts": ["One of the face's O has moved by 1.0 Å under the layer, and the values include that change of the face.", "The layer closes the slab's gap, so electrons pass between the molecules and the slab. These functionals' gaps are too small, so the change of work function may be far off: for a thiol on SnO₂ that transfer made about 1 eV (40%) of it."]}}, {"molecules_per_nm²": 3.11, "area_per_molecule_Å²": 32.2, "molecules_in_the_cell": 2, "k_points": "2×3", "energy_of_the_equation_per_molecule_eV": {"rev-vdW-DF2": -0.72, "r²SCAN+rVV10": -0.82, "optB88-vdW": -0.95, "BEEF-vdW": -0.32}, "energy_per_area_in_rev-vdW-DF2_eV_per_nm²": -2.2, "change_of_work_function_eV": {"rev-vdW-DF2": 0.32, "r²SCAN+rVV10": 0.38, "optB88-vdW": 0.33, "BEEF-vdW": 0.33}, "tilt_of_each_tail_degrees": [43, 43], "thickness_Å": 4.6, "each_molecule's_bonds_to_the_face_Å": ["Si–O 1.70", "Si–O 1.66"], "packings_relaxed_with_the_potential": 80, "DFT's_other_packings_above_it_eV_per_molecule": [0.07, 0.08], "notes_on_the_results": {"doubts": ["One of the face's O has moved by 0.9 Å under the layer, and the values include that change of the face."]}}], "between_the_densities": {"molecules_per_nm²_with_the_lowest_energy_per_molecule": {"rev-vdW-DF2": 3.11, "r²SCAN+rVV10": 3.11, "optB88-vdW": 3.11, "BEEF-vdW": 3.11}, "one_density_is_within_0.05_eV_of_the_lowest_in_every_method": true, "energy_of_each_added_molecule_eV": {"from 3.11 to 4.66 per nm²": {"rev-vdW-DF2": 0.2, "r²SCAN+rVV10": 0.0, "optB88-vdW": -0.1, "BEEF-vdW": 1.2}}, "note": "An added molecule's energy is a small difference between two layers, which magnifies their errors several times."}, "structure_of_one_layer": {"molecules_per_nm²": 3.11, "cell_Å": [[7.864, 5.499, 0.0], [-3.845, 5.499, 0.0], [0.0, 0.0, 42.0]], "atoms_Å": ["O 4.32 10.46 1.44 held", "H -3.02 5.64 1.00 held", "O 0.63 4.68 2.10 held", "H 0.10 5.42 1.69 held", "O 0.58 1.95 3.24 held", "Sn 4.66 7.29 3.46 held", "Sn 4.06 10.94 3.39 held", "O 3.49 8.96 3.63 held", "O 6.04 8.11 4.74 held", "O -0.05 0.07 5.45 held", "Sn -1.91 2.74 6.80 held", "O 3.89 8.39 6.71 held", "O 0.14 2.59 6.85 held", "Sn -2.53 6.41 6.74 held", "O 1.43 9.11 8.05 held", "O 3.27 6.46 8.87", "Sn 1.99 5.50 10.22", "O 0.56 2.00 10.08", "O 0.82 7.19 10.23", "Sn 5.23 3.68 10.12", "O 3.34 6.37 11.51", "O 5.16 3.74 12.21", "O 3.80 8.44 13.28", "Sn 3.29 6.47 13.58", "Sn 3.91 2.77 13.53", "O 5.37 6.31 13.62", "O 1.44 9.24 14.88", "O 3.31 6.80 15.61", "H 3.44 5.92 16.09", "O -0.92 6.79 1.44 held", "H -0.40 7.47 1.00 held", "O 3.25 6.51 2.10 held", "H 2.72 7.25 1.69 held", "O 3.20 3.79 3.24 held", "Sn -0.59 3.63 3.46 held", "Sn -1.19 7.28 3.39 held", "O -1.75 5.30 3.63 held", "O 0.80 4.44 4.74 held", "O 2.57 1.90 5.45 held", "Sn 0.71 4.57 6.80 held", "O -1.35 4.72 6.71 held", "O 2.76 4.42 6.85 held", "Sn 0.09 8.24 6.74 held", "O -3.81 5.45 8.05 held", "O -1.95 2.80 8.87", "Sn 4.62 7.35 10.19", "O 3.17 3.82 10.09", "O 3.44 9.03 10.20", "Sn -0.01 0.02 10.12", "O -1.90 2.73 11.51", "O -0.03 0.11 12.20", "O -1.35 4.79 13.59", "Sn -1.99 2.81 13.57", "Sn 6.53 4.64 13.46", "O 0.07 2.60 13.71", "O -3.82 5.41 14.89", "H -3.34 4.63 15.32", "O -2.54 3.10 15.52", "H 4.63 7.90 15.72", "O 1.70 8.63 1.44 held", "H 2.22 9.31 1.00 held", "O 5.87 8.34 2.10 held", "H 5.34 9.09 1.69 held", "O 5.82 5.62 3.24 held", "Sn 2.03 5.46 3.46 held", "Sn 1.43 9.11 3.39 held", "O 0.87 7.13 3.63 held", "O 3.42 6.27 4.74 held", "O 5.19 3.74 5.45 held", "Sn 3.33 6.40 6.80 held", "O 1.27 6.56 6.71 held", "O 5.38 6.26 6.85 held", "Sn 2.71 10.08 6.74 held", "O -1.19 7.28 8.05 held", "O 0.66 4.64 8.88", "Sn -0.61 3.68 10.21", "O 5.80 5.66 10.12", "O -1.80 5.36 10.22", "Sn 2.61 1.84 10.14", "O 0.72 4.55 11.57", "O 2.55 1.92 12.24", "O 1.22 6.59 13.56", "Sn 0.70 4.58 13.74", "Sn 1.29 0.96 13.56", "O 2.77 4.46 13.65", "O -1.26 7.38 14.90", "H -1.03 6.84 15.76", "O 0.93 4.52 15.77", "Si 1.16 9.33 16.56", "O 1.34 7.76 17.00", "O -0.37 9.88 16.72", "C 2.22 10.39 17.63", "C 1.68 11.52 18.29", "C 2.39 12.15 19.31", "C 3.65 11.68 19.68", "C 4.20 10.58 19.04", "C 3.49 9.93 18.03", "H 2.06 7.29 16.45", "H -1.22 9.61 16.29", "H 0.68 11.88 18.03", "H 1.96 13.02 19.80", "H 4.20 12.19 20.48", "H 5.20 10.21 19.30", "H 3.92 9.03 17.58", "Si 0.10 4.68 17.20", "O -0.96 3.49 17.49", "O -0.69 6.16 17.13", "C 1.29 4.59 18.64", "C 1.76 3.30 18.96", "C 2.69 3.11 19.98", "C 3.16 4.21 20.71", "C 2.68 5.49 20.43", "C 1.75 5.67 19.40", "H -1.57 3.23 16.74", "H 0.01 6.87 17.27", "H 1.41 2.43 18.40", "H 3.06 2.10 20.21", "H 3.90 4.07 21.51", "H 3.04 6.35 21.00", "H 1.41 6.69 19.18"]}, "run_times": ["rev-vdW-DF2 relaxation of a molecule in VASP, with the learned potential PET-MAD-S choosing the steps, 2 runs (18 atoms): 277 to 341 s each on 32 vCPUs (AMD EPYC).", "single points of a molecule in VASP, in rev-vdW-DF2, optB88-vdW, BEEF-vdW (18 atoms): 422 s on 32 vCPUs (AMD EPYC).", "single points of a molecule in VASP, in r²SCAN+rVV10 (18 atoms): 349 s on 32 vCPUs (Intel Xeon).", "rev-vdW-DF2 relaxation of a molecule in VASP, with the learned potential PET-MAD-S choosing the steps (3 atoms): 206 s on 8 vCPUs (AMD EPYC).", "single points of a molecule in VASP, in rev-vdW-DF2, optB88-vdW, BEEF-vdW (3 atoms): 410 s on 8 vCPUs (AMD EPYC).", "single points of a molecule in VASP, in r²SCAN+rVV10 (3 atoms): 295 s on 8 vCPUs (AMD EPYC).", "search over packings with the learned potential PET-MAD-S and D3, 2 runs (90 to 120 atoms): 538 to 720 s each on 32 vCPUs (AMD EPYC, Intel Xeon).", "rev-vdW-DF2 relaxation in VASP, with the learned potential PET-MAD-S choosing the steps, 12 runs (60 to 120 atoms): 429 to 1,610 s each on 32 vCPUs (AMD EPYC, Intel Xeon).", "single points in VASP, in rev-vdW-DF2, optB88-vdW, BEEF-vdW, 4 runs (60 to 120 atoms): 696 to 2,089 s each on 32 vCPUs (AMD EPYC, Intel Xeon).", "single points in VASP, in r²SCAN+rVV10, 4 runs (60 to 120 atoms): 1,301 to 2,558 s each on 32 vCPUs (AMD EPYC, Intel Xeon).", "single points in VASP, in rev-vdW-DF2, with spin, 2 runs (90 to 120 atoms): 866 to 893 s each on 32 vCPUs (AMD EPYC, Intel Xeon)."]}